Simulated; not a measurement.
{"formula": "Fr2ReI6", "space_group": "Fm-3m", "property": "orbital make-up of the electronic states", "method": {"name": "r²SCAN+rVV10, with Löwdin's projections of the states", "program": "our DFT code", "known_error": "In our tests on 61 crystals, our DFT code and VASP agreed within 0.05 eV on a centre and 1 point on a share nine times in ten, but another choice of orbitals often changes a share by 10 to 60% of itself, and typically moves a centre by 0.1 eV, or by 0.3 for an early metal's d and 0.7 for a metal's p."}, "notes": ["Our DFT code projects the states on free atoms' orbitals, made orthogonal by Löwdin's method, and our own script averages over energy, so counts and shares are approximate.", "A shell's centre is the mean energy of the middle 80% of its filled states, over all its element's atoms, and its marks are the means around their 10% and 90% points. Its count includes its share of the bonds, so a formally empty shell has one too.", "Energies are from the valence-band top, and states are counted down to −12 eV, or −17 for I 5p. A shell may have gaps between its marks, so its centre is a mean and needn't be a level. Weight in a distant band can pull a mark far out, and the centre too.", "The shares of the highest filled and the lowest empty state are means over any states that are degenerate with them. Those within 0.3 eV can differ, since a flatter band nearby can outweigh that state.", "The rest of the states lies in shells that aren't named, such as most elements' outer s, or in no orbital, as between the atoms. Most metals' empty p shells aren't projected on, so their neighbours' counts and shares take in part of that weight.", "These states are calculated without spin–orbit coupling, which would split I 5p and Re 5d.", "The remaining notes are on the crystal's structure and ground state.", "Nearly all the compounds of Fr from which the hull is built are copies of like elements' compounds, so a missing competing phase is likelier than usual.", "Without a U, the gap in r²SCAN+rVV10 of a compound with moments on an open d shell can be several times too narrow.", "With spin–orbit coupling a gap in r²SCAN+rVV10 is usually too narrow, so it needn't be nearer the real one than the gap without.", "The magnetic orders were compared without spin–orbit coupling, which is strong on Re, and can change which is lowest.", "r²SCAN+rVV10 can choose the wrong magnetic order, or give one to a crystal that really has none."], "caution": "The crystal's structure or ground state is in some doubt; see the notes after the results.", "structure": {"cell": {"a": 11.486}, "sites": [["Fr", "8c", 0.25, 0.25, 0.25], ["Re", "4a", 0, 0, 0], ["I", "24e", 0.2385, 0, 0]], "relaxed_in": "r²SCAN+rVV10", "starting_structure": "a guess, made by putting other elements into another crystal's structure, with its cell estimated from like compounds, by learned potentials and a fit to DFT's volumes"}, "values": {"filled_shells": {"Re 5d": {"electrons_per_atom": 5.6, "centre_eV": -2.58, "lower_mark_eV": -4.6, "upper_mark_eV": -0.3}, "I 5p": {"electrons_per_atom": 5.4, "centre_eV": -1.6, "lower_mark_eV": -3.5, "upper_mark_eV": -0.3}}, "shares_within_0.3_eV_of_the_valence_band_top_percent": {"I 5p": 81, "Re 5d": 18, "the rest": 1}, "shares_within_0.3_eV_of_the_conduction_band_bottom_percent": {"Re 5d": 76, "I 5p": 19, "the rest": 5}, "shares_of_the_highest_filled_state_percent": {"I 5p": 100}, "shares_of_the_lowest_empty_state_percent": {"Re 5d": 79, "I 5p": 13, "the rest": 8}}, "ground_state": {"method": "r²SCAN+rVV10", "program": "our DFT code", "energy_above_hull_meV_per_atom": 0, "magnetic_order": "antiferromagnetic"}, "notes_on_the_results": {"notes": ["The remaining notes are on the crystal's structure and ground state.", "The ground state's band edges weren't searched for again with spin–orbit coupling, so its gap with that may be too wide."]}, "run_times": {"this_property": ["Our DFT code, r²SCAN+rVV10 single point with density of states (18 atoms, 3×3×3 k-mesh, 245-point k-mesh for the density of states, spin-polarised): 2.2 min on 16 vCPUs (Intel Xeon)."]}}